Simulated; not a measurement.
{"series": "Local modes of F_i(-1) across hosts", "what_changes": "the host", "about": "These values are gathered from the members' own records, and the series may have further members that aren't given here. A pair of members is compared in the methods that have both. The methods disagree on it if two put it in opposite orders, each by more than any stated margin, and it's otherwise too close to tell if one is within that margin. Signs are counted likewise. A percentage is null where the mean size is within the margin. Agreement between methods doesn't show that they're right.", "quantities": [{"quantity": "the harmonic wavenumber of the highest local vibrational mode of the defect's light atoms and their neighbours, in cm⁻¹", "methods_and_checks": ["Plane-wave PAW DFT in VASP, by finite displacements, in cells of 64 to 224 sites. Each method relaxes the defect itself, on one fixed lattice. A mode counts as local only outside the host's phonon bands, so a defect with none may still vibrate faster than one whose mode lies in a gap between them. Another method's value is for the mode that is highest in r²SCAN, though it may not be that method's own highest. It's r²SCAN's value times their ratio, which may be from a smaller cell or fewer k-points. A small v is a vacancy. For modes of heavier atoms, r²SCAN passed a check against 45 measured lines in semiconductors, with none in an oxide. It found no mode for one. Its harmonic values of the rest were 2.0% off on average and 9% at worst, and its changes between defects in one host were 8% off, with the right sign in 269 of the 270 that were over 3%. HSE06 was about 2% off, and PBEsol and RPBE 3 to 4% too low."], "members": [{"member": "4H-SiC", "note": "In r²SCAN it lies 2% above the host's phonon bands, but so near them that the longest longitudinal optical waves, which the cell lacks, may reach it. It's mostly a motion of the atoms about the light ones.", "r²SCAN": 976.0, "HSE06": 983.0, "PBEsol": 956.0, "RPBE": 964.0}, {"member": "SiGe, ordered as zinc blende (the real alloy is random)", "note": "In r²SCAN it lies in the gap between the host's phonon bands, from 244 to 345 cm⁻¹. The light atom with the largest share is F (31%), which is nearest to Si at 1.85 Å. It's sensitive to the cell's size.", "r²SCAN": 333.0, "PBEsol": 292.0}, {"member": "bixbyite In₂O₃", "note": "In r²SCAN it lies 4% above the host's phonon bands, but so near them that the longest longitudinal optical waves, which the cell lacks, may reach it. It's mostly a motion of the atoms about the light ones. It probably has at least one mode outside the host's bands that wasn't calculated, and so isn't listed.", "r²SCAN": 653.0, "HSE06": 653.0, "PBEsol": 631.0, "RPBE": 649.0}, {"member": "crystalline InGaZnO₄, with Ga and Zn ordered in rows", "note": "In r²SCAN it lies 8% above the host's phonon bands. It's mostly a motion of the atoms about the light ones.", "r²SCAN": 752.0, "HSE06": 755.0, "PBEsol": 720.0, "RPBE": 723.0}, {"member": "germanium", "note": "In r²SCAN no such mode was found. It's sensitive to the cell's size."}, {"member": "monoclinic HfO₂", "note": "In r²SCAN no such mode was found."}, {"member": "monoclinic ZrO₂", "note": "In r²SCAN no such mode was found."}, {"member": "silicon", "note": "In r²SCAN no such mode was found. It's sensitive to the cell's size."}, {"member": "wurtzite GaN", "note": "In r²SCAN it lies 10% above the host's phonon bands. It's mostly a motion of the atoms about the light ones.", "r²SCAN": 814.0, "HSE06": 815.0, "PBEsol": 788.0, "RPBE": 802.0}, {"member": "α-quartz SiO₂", "note": "In r²SCAN no such mode was found."}], "agreement": {"margin": 10.0, "all methods": {"on_each_member's_sign": {"agree": 5, "disagree": 0}, "on_each_pair's_order": {"agree": 10, "disagree": 0}}, "PBEsol against r²SCAN": {"on_each_member's_sign": {"agree": 5, "disagree": 0}, "on_each_pair's_order": {"agree": 10, "disagree": 0}, "mean_difference": -28.2, "mean_absolute_difference_as_percent_of_the_mean_size": 4.0, "mean_absolute_difference_in_changes_between_members_as_percent_of_their_mean_size": 3.6}, "HSE06 against r²SCAN": {"on_each_member's_sign": {"agree": 4, "disagree": 0}, "on_each_pair's_order": {"agree": 6, "disagree": 0}, "mean_difference": 2.75, "mean_absolute_difference_as_percent_of_the_mean_size": 0.3, "mean_absolute_difference_in_changes_between_members_as_percent_of_their_mean_size": 2.2}, "RPBE against r²SCAN": {"on_each_member's_sign": {"agree": 4, "disagree": 0}, "on_each_pair's_order": {"agree": 6, "disagree": 0}, "mean_difference": -14.2, "mean_absolute_difference_as_percent_of_the_mean_size": 1.8, "mean_absolute_difference_in_changes_between_members_as_percent_of_their_mean_size": 7.3}}}]}